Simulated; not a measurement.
{"formula": "LaIn", "space_group": "Cmcm", "property": "plasma frequency and Fermi velocity", "method": {"name": "r²SCAN", "program": "The DFT code and BoltzTraP2 26.3.1", "known_error": "In our tests on 28 metals, its plasma frequencies missed the measured ones by 13% in the median and were mostly too high, most of all in the magnets Fe and FeSn, at 1.7 and 2.6 times the measured."}, "notes": ["BoltzTraP2 interpolated the bands from 1750 irreducible k-points. The sums over the Fermi surface are at 300 K, without spin–orbit coupling. The plasma frequency is Drude's, unscreened. All electrons are taken to have one mean free path λ, which isn't calculated. Correlations that make electrons heavier are left out."], "caution": "The crystal's structure or ground state is in some doubt; see the notes after the results.", "values": {"plasma_frequency_eV": 1.87, "rms_fermi_velocity_1e5_m_per_s": 2.21, "resistivity_times_mean_free_path_1e-16_ohm_m2": 37.9, "lowest_plasma_frequency_eV": 1.67, "highest_plasma_frequency_eV": 1.97, "resistivity_times_mean_free_path_along_best_axis_1e-16_ohm_m2": 30.8, "resistivity_times_mean_free_path_along_worst_axis_1e-16_ohm_m2": 43.1}, "structure": {"cell": {"a": 4.861, "b": 11.966, "c": 4.582}, "sites": [["La", "4c", 0, 0.1353, 0.25], ["In", "4c", 0, 0.4223, 0.25]], "relaxed_in": "r²SCAN", "starting_structure": "a guess, made by putting other elements into another crystal's structure, and relaxing or resizing it with learned potentials"}, "ground_state": {"method": "r²SCAN", "program": "dft", "energy_above_hull_meV_per_atom": 23, "magnetic_order": "none"}, "notes_on_the_results": {"notes": ["The plasma frequency is 1.97 eV along c, 1.94 along a and 1.67 along b, with a root mean square of 1.87. On their own k-mesh, these sums have 0.91 states per eV and atom at the Fermi level.", "The resistivity times λ is 30.8 × 10⁻¹⁶ Ω m² along c, 42.4 along b and 43.1 along a, with a harmonic mean of 37.9.", "The remaining notes are on the crystal's structure and ground state.", "The crystal lies 23 meV per atom above another structure of this formula, one from our own calculations in space group I4/mmm."]}, "run_times": {"this_property": ["r²SCAN single point with band energies, 5 runs (4 atoms, 320 k-points): from 14 s (bands at 106 k-points) to 23 s (bands at 320 k-points) on 4 vCPUs (Intel Xeon), summing to 96 s.", "r²SCAN single point with band energies, 2 runs (4 atoms, 320 k-points): 16 s (bands at 656 k-points) and 27 s (bands at 1,750 k-points) on 16 vCPUs (Intel Xeon).", "BoltzTraP2, band interpolation and Boltzmann transport, 4 runs (4 atoms, 5 bands): from 3 s (106 irreducible k-points) to 19 s (1,750 irreducible k-points) on 4 vCPUs (AMD EPYC), summing to 31 s.", "Together these used 20 vCPU-minutes."]}}